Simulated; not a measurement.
{"property": "nucleation of a metal on a surface: a small cluster, flat against heaped", "metal": "Mg", "atoms": 3, "substrate": "Ta(110)", "series": ["Mg clusters on Ta(110), by the number of atoms", "Clusters of 3 atoms on Ta(110), by the metal", "Clusters of 3 Mg atoms, by the substrate"], "slab": "The slab was cut from the bulk crystal, and its lowest 48 atoms are held. Its cell has 96 atoms.", "method": "Plane-wave PAW DFT, with a dipole correction, a 3×3 k-mesh and 0.15 eV of Gaussian smearing, from which the energies are extrapolated to none. r²SCAN+rVV10 (cutoff 450 eV) chose the structures. RPBE (420 eV) and PBEsol (420 eV) relaxed those again wherever they give a value, with no wider search. Each of these has its own lattice constant. In the DFT code each final energy had a search for lower electronic states with collinear spins, which doesn't try every magnetic order. There is no spin–orbit, zero-point or thermal term, and no vibrations were calculated. The free atom is in each method's lowest state, which needn't be the real atom's.", "search": "The learned potentials PET-MAD-S v1.6.0 and PET-OMat-S v1.0.0 (with D3) relaxed 200 random, grown and altered starts, and any that split or came within 4.3 Å of its periodic image was dropped. r²SCAN+rVV10 at 450 eV on a 2×2 k-mesh shifted off Γ began to relax 13 of their low structures, and went on with 9, of which 2 had the full settings. A potential also chose some of the relaxations' steps, but every structure here ends on DFT's own forces (at most 0.06 eV/Å, or 0.08 in the other relaxed methods).", "definitions": "A cluster is heaped if an atom sits on top of others, or stands over 1.2 Å above one and clearly further from the slab, so an upright one counts. Any other is called flat, and can be tilted, puckered or even three-dimensional. Either may be a saddle. One under which a bond of the slab has parted counts apart, as reacted. Reactions, alloying and defects weren't searched for. But for their difference, the energies are of the lower of flat and heaped, and a positive binding is a gain.", "known_errors": "This method missed our own marks against measurements. In r²SCAN+rVV10, dimers' binding on metals had a median error of 47% (0.09 eV; always guessing the measured median gives 34%), too strong in 6 of 14, with the right sign in 10 of 11 changes over 0.1 eV. Lone atoms' binding, nearly all on metals, had a median error of 26% (0.53 eV; always guessing the measured median gives 15%), too strong in 21 of 26, with the right sign in 48 of 62 changes over 0.1 eV. Whether the flat cluster of six is the lower gave the observed wetting in 50 of 59 pairs, and wrongly said 'wets' in 9 and 'does not wet' in 0, while guessing that metals alone are wetted gets 50. No nitride, silica or passivated face was among these. A search of twice the effort from another seed, on 25 random pairs of this sort, ended over 0.1 eV lower for 8 of 129 structures and as much higher for 1 (by at most 1.2 eV, or 11% of that one's binding against free atoms). It found 6 forms that the first hadn't, and missed 3. With a denser mesh (and a metal one layer thicker) or a wider sheet, the binding per atom of 12 clusters of four against free atoms moved by at most 0.09 eV (2%). Heaped less flat moved by at most 0.11 eV (10% of its mean size), but for one case whose new search missed the lowest heap, by 2.0 eV.", "energies_eV": {"binding per atom, against lone adatoms": {"r²SCAN+rVV10": -0.05, "RPBE": -0.02, "PBEsol": -0.02}, "binding of the last atom, against a lone adatom": {"r²SCAN+rVV10": -0.09, "RPBE": -0.04, "PBEsol": -0.04}, "energy per atom over the bulk metal": {"r²SCAN+rVV10": -0.49, "RPBE": -0.36, "PBEsol": -0.41}, "binding per atom, against free atoms": {"r²SCAN+rVV10": 2.31, "RPBE": 1.69, "PBEsol": 2.13}}, "agreement_on_the_sign": {"binding per atom, against lone adatoms": "too close to tell, as a value is within 0.04 eV of zero"}, "forms_not_found": {"heaped": "Of the heaped structures that r²SCAN+rVV10 followed, 5 became flat."}, "structures_in_r²SCAN+rVV10": {"surface_cell_ang": [[11.41, -8.07], [7.61, 10.76]], "flat": {"shape": "a line", "raised_atoms": 0, "distances_between_neighbours_ang": [3.36, 3.36], "each_atom's_nearest_in_the_slab_ang": ["Ta 2.87, Ta 2.87, Ta 3.24, Ta 3.26", "Ta 2.86, Ta 2.86, Ta 3.27, Ta 3.29", "Ta 2.87, Ta 2.87, Ta 3.24, Ta 3.26"], "heights_over_the_clean_slab's_highest_atom_but_H_ang": [2.32, 2.35, 2.32], "largest_move_of_a_slab_atom_but_H_ang": 0.07, "bader_charge_e": 3.01, "atoms'_Hirshfeld_moments_muB": [0.0, 0.0, 0.0], "moment_of_the_cell_muB": 0.0, "work_function_eV": 3.93, "binding_within_the_cluster_lifted_off_and_frozen_eV": 0.32, "binding_of_that_frozen_cluster_to_the_slab_eV": 6.61, "distance_to_its_periodic_image_ang": 6.5, "atoms_from_its_middle_ang": ["Mg -1.93 -2.75 -0.01", "Mg -0.02 0.01 0.02", "Mg 1.95 2.73 -0.01"], "nearest_slab_atoms_ang": ["Ta -0.95 -1.35 -2.32", "Ta 0.95 1.35 -2.32", "Ta 2.88 4.07 -2.38", "Ta -2.88 -4.07 -2.38", "Ta -0.01 -4.05 -2.28", "Ta 3.81 1.36 -2.28", "Ta 0.01 4.05 -2.28", "Ta -3.81 -1.35 -2.28", "Ta -1.92 1.36 -2.27", "Ta 1.91 -1.35 -2.27"]}}, "lone_adatom": {"binding_against_the_free_atom_eV": {"r²SCAN+rVV10": 2.36, "RPBE": 1.72, "PBEsol": 2.15}, "in_r²SCAN+rVV10": {"each_atom's_nearest_in_the_slab_ang": ["Ta 2.89, Ta 2.89, Ta 3.24, Ta 3.26"], "heights_over_the_clean_slab's_highest_atom_but_H_ang": [2.33], "largest_move_of_a_slab_atom_but_H_ang": 0.05, "bader_charge_e": 1.03, "atoms'_Hirshfeld_moments_muB": [0.0], "moment_of_the_cell_muB": 0.0, "work_function_eV": 4.5}}, "free_atom's_unpaired_electrons": {"r²SCAN+rVV10": 0.0, "RPBE": 0.0, "PBEsol": 0.0}, "bulk_metal_cohesive_energy_eV": {"r²SCAN+rVV10": 1.82, "RPBE": 1.33, "PBEsol": 1.72}, "clean_slab_in_r²SCAN+rVV10": {"work_function_eV": 4.99}, "other_runs": "Those of the lone adatom, the clean slab and the other references are in this pair's record of two atoms, and each smaller cluster's in its own.", "run_times": ["search for a cluster's structures on the learned potential PET-MAD-S v1.6.0 (99 atoms): 328 s on 8 vCPUs (Intel Xeon).", "search for a cluster's structures on the learned potential PET-OMat-S v1.0.0 (99 atoms): 260 s on 8 vCPUs (AMD EPYC).", "r²SCAN+rVV10 points of a first look at a cluster (first steps chosen on PET-MAD-S v1.6.0, corrected to them), in the DFT code, 3 runs (99 atoms): 22 to 31 s each on one H100.", "r²SCAN+rVV10 points of a first look at a cluster (first steps chosen on PET-OMat-S v1.0.0, corrected to them), in the DFT code, 10 runs (99 atoms): 19 to 38 s each on one H100.", "r²SCAN+rVV10 points that relax a cluster (first steps chosen on PET-OMat-S v1.0.0, corrected to them), in the DFT code, 7 runs (99 atoms): 24 to 64 s each on one H100.", "r²SCAN+rVV10 points that relax a cluster, with the search for lower states (first steps chosen on PET-OMat-S v1.0.0, corrected to them), in the DFT code, 2 runs (99 atoms): 83 to 106 s each on one H100.", "RPBE points that relax a cluster, with the search for lower states (first steps chosen on PET-OMat-S v1.0.0, corrected to them), in the DFT code (99 atoms): 35 s on one H100.", "PBEsol points that relax a cluster, with the search for lower states (first steps chosen on PET-OMat-S v1.0.0, corrected to them), in the DFT code (99 atoms): 42 s on one H100.", "r²SCAN+rVV10 single points of a cluster lifted off its slab, with the search for lower states, in the DFT code (3 atoms): 9 s on one H100."]}